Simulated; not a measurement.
{"property": "wetting of a surface by a metal: the energies of its first pseudomorphic layers", "metal": "Zn", "substrate": "monolayer WSe₂", "series": ["Whole layers on monolayer WSe₂, by the metal", "Whole layers of Zn, by the substrate"], "slab": "It's one free-standing layer. Its cell has 3 atoms.", "method": "Plane-wave PAW DFT, with a dipole correction, a 15×15 k-mesh and 0.15 eV of Gaussian smearing, from which the energies are extrapolated to none. r²SCAN+rVV10 (cutoff 450 eV) chose the structures. PBEsol (420 eV) and rev-vdW-DF2 (420 eV) relaxed those again wherever they give a value, with no wider search. Each of these has its own lattice constant. In the DFT code each final energy had a search for lower electronic states with collinear spins, which doesn't try every magnetic order. There is no spin–orbit, zero-point or thermal term, and no vibrations were calculated. The free atom is in each method's lowest state, which needn't be the real atom's.", "search": "Each layer has one atom in the face's smallest cell. It was relaxed from several symmetric places on each of the lowest stacks so far. Each method then relaxed the best again from a shifted start with no symmetry, while the other places may be saddles. Structures in which the metal tears the sheet weren't searched for, and can lie lower. The face's smallest cell allows nothing with a longer period, such as a slightly denser or looser layer, a dislocation, a ripple, or an alloy or antiferromagnetic order within a layer, any of which could lie lower. The clean face is unreconstructed too, which favours wetting where the real one reconstructs.", "definitions": "A layer's energy is the best stack's with it less the best without it, for each atom, over the unstrained bulk metal. If the first is negative, a whole layer is lower than large islands on this bare surface, so the metal wets it in equilibrium. If it's positive, this pseudomorphic layer alone doesn't wet.", "known_errors": "This method missed our own mark against measurements. In r²SCAN+rVV10 the first layer's sign gave the observed growth in 29 of 35 pairs, and wrongly said 'wets' in 1 and 'does not wet' in 5, while guessing that metals alone are wetted gets 29. Most of the latter misses are cobalt's. Real growth needn't be in equilibrium, and no nitride or carbide was among those pairs. On twelve of their own faces, metals' layers, which should be zero, were within 0.04 eV of it (about 1% of their cohesive energies). The smallest cell can hold a layer that isn't stable. ", "layers'_energies_over_the_bulk_metal_eV": {"layer 1": {"r²SCAN+rVV10": 1.08, "PBEsol": 0.99, "rev-vdW-DF2": 0.7}, "layer 2": {"r²SCAN+rVV10": 0.4, "PBEsol": 0.37, "rev-vdW-DF2": 0.38}, "layer 3": {"r²SCAN+rVV10": 0.26, "PBEsol": 0.24, "rev-vdW-DF2": 0.23}}, "agreement_on_the_sign": {"layer 1": "all 3 methods agree", "layer 2": "all 3 methods agree", "layer 3": "all 3 methods agree"}, "first_layer's_change_of_the_surface_energy_J_per_m2": {"r²SCAN+rVV10": 1.83, "PBEsol": 1.71, "rev-vdW-DF2": 1.18}, "first_layer's_binding_against_free_atoms_eV": {"r²SCAN+rVV10": 0.61, "PBEsol": 0.6, "rev-vdW-DF2": 0.41}, "free_atom's_unpaired_electrons": {"r²SCAN+rVV10": 0.0, "PBEsol": 0.0, "rev-vdW-DF2": 0.0}, "bulk_metal_cohesive_energy_eV": {"r²SCAN+rVV10": 1.69, "PBEsol": 1.58, "rev-vdW-DF2": 1.1}, "in_r²SCAN+rVV10": {"surface_cell_ang": [[3.299, 0.0], [1.65, 2.857]], "bulk_metal": "hcp, with a = 2.594 Å and c = 4.880 Å", "principal_strains_of_the_layers_percent": {"against its own hcp (0001)": [27.2, 27.2], "against fcc (111) at the same volume per atom": [21.3, 21.3]}, "clean_slab": {"highest_filled_and_lowest_empty_level_on_the_mesh_from_the_vacuum_eV": [-5.35, -3.64]}, "with 1 layer": {"neighbours_beneath_from_the_first_layer_up": ["2 Se at 3.39 Å and 1 Se at 3.40 Å"], "top_layer's_other_places_over_this_one_eV": {"3 Se at 3.43 Å, and straight above W at a depth of 4.53 Å": 0.0}, "bader_charges_from_the_first_layer_up_e": [0.05], "Hirshfeld_moments_from_the_first_layer_up_muB": [0.0], "work_function_eV": 3.91, "atoms_ang": ["Se 1.650 0.955 1.704", "W 0.000 0.003 3.370", "Se 1.650 0.956 5.040", "Zn 3.299 1.896 7.850"]}, "with 2 layers": {"neighbours_beneath_from_the_first_layer_up": ["1 Se at 2.69 Å, and straight above Se at a depth of 2.69 Å", "3 Zn at 2.55 Å"], "bader_charges_from_the_first_layer_up_e": [0.09, 0.01], "Hirshfeld_moments_from_the_first_layer_up_muB": [0.0, 0.0], "work_function_eV": 4.37, "atoms_ang": ["Se 1.650 1.714 1.789", "W 0.000 0.762 3.455", "Se 1.650 1.714 5.132", "Zn 4.949 1.715 7.826", "Zn 6.599 2.667 9.528"]}, "with 3 layers": {"neighbours_beneath_from_the_first_layer_up": ["1 Se at 2.65 Å, and straight above Se at a depth of 2.65 Å", "3 Zn at 2.54 Å, and straight above W at a depth of 6.01 Å", "3 Zn at 2.58 Å, and straight above Zn at a depth of 3.42 Å"], "bader_charges_from_the_first_layer_up_e": [0.14, -0.06, 0.03], "Hirshfeld_moments_from_the_first_layer_up_muB": [0.0, 0.0, 0.0], "work_function_eV": 4.44, "atoms_ang": ["Se 0.825 1.236 1.875", "W -0.825 0.284 3.543", "Se 0.825 1.236 5.223", "Zn 4.125 1.236 7.869", "Zn 4.124 3.141 9.554", "Zn 5.774 4.093 11.287"]}}, "run_times": ["r²SCAN+rVV10 scan of a sheet's lattice constant in the DFT code (3 atoms): 15 s on 8 vCPUs (AMD EPYC).", "r²SCAN+rVV10 relaxation of a clean slab (3 atoms): 20 s on 16 vCPUs (AMD EPYC).", "r²SCAN+rVV10 relaxation of whole layers, with the search for lower states, in the DFT code, 21 runs (4 to 6 atoms): 62 to 310 s each on 8 vCPUs (AMD EPYC, Intel Xeon).", "r²SCAN+rVV10 relaxation of whole layers from a shifted start, with no symmetry, in the DFT code, 3 runs (4 to 6 atoms): 29 to 34 s each on 8 vCPUs (AMD EPYC).", "PBEsol scan of a sheet's lattice constant in the DFT code (3 atoms): 18 s on 8 vCPUs (AMD EPYC).", "PBEsol relaxation of a clean slab (3 atoms): 4 s on 16 vCPUs (AMD EPYC).", "PBEsol relaxation of whole layers, with the search for lower states, in the DFT code, 3 runs (4 to 6 atoms): 36 to 38 s each on 8 vCPUs (AMD EPYC).", "PBEsol relaxation of whole layers from a shifted start, with no symmetry, in the DFT code, 3 runs (4 to 6 atoms): 20 to 23 s each on 8 vCPUs (AMD EPYC).", "rev-vdW-DF2 scan of a sheet's lattice constant in the DFT code (3 atoms): 22 s on 8 vCPUs (AMD EPYC).", "rev-vdW-DF2 relaxation of a clean slab (3 atoms): 6 s on 16 vCPUs (AMD EPYC).", "rev-vdW-DF2 relaxation of whole layers, with the search for lower states, in the DFT code, 3 runs (4 to 6 atoms): 49 to 78 s each on 8 vCPUs (AMD EPYC).", "rev-vdW-DF2 relaxation of whole layers from a shifted start, with no symmetry, in the DFT code, 3 runs (4 to 6 atoms): 14 to 27 s each on 8 vCPUs (AMD EPYC).", "r²SCAN+rVV10 single point of a clean slab, with the search for lower states, in the DFT code (3 atoms): 19 s on 16 vCPUs (AMD EPYC).", "r²SCAN+rVV10 states of a free atom in the DFT code (1 atoms): 23 s on 8 vCPUs (AMD EPYC).", "r²SCAN+rVV10 relaxation of a bulk metal in the DFT code (2 atoms): 10 s on 8 vCPUs (AMD EPYC).", "PBEsol single point of a clean slab, with the search for lower states, in the DFT code (3 atoms): 12 s on 16 vCPUs (AMD EPYC).", "PBEsol states of a free atom in the DFT code (1 atoms): 11 s on 8 vCPUs (AMD EPYC).", "PBEsol relaxation of a bulk metal in the DFT code (2 atoms): 8 s on 8 vCPUs (AMD EPYC).", "rev-vdW-DF2 single point of a clean slab, with the search for lower states, in the DFT code (3 atoms): 13 s on 16 vCPUs (AMD EPYC).", "rev-vdW-DF2 states of a free atom in the DFT code (1 atoms): 14 s on 8 vCPUs (AMD EPYC).", "rev-vdW-DF2 relaxation of a bulk metal in the DFT code (2 atoms): 12 s on 8 vCPUs (AMD EPYC)."]}